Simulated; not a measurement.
{"material": "Fm-3m NiSi₂(110) on R-3m Ba₂NF(10-14)", "family": "metals on semiconductors and insulators", "design": {"substrate": "Ba2NF", "film": "NiSi2", "fit": 1}, "method": "One abrupt interface between two stoichiometric slabs in vacuum, at 0 K, with the film strained to the substrate. Indices are on the axes of each space group's standard setting. Each crystal was relaxed beforehand in r²SCAN+rVV10 in VASP. The learned potential PET-MAD ranked its faces and endings, and with D3 chose the arrangement, and but for magnetic metals and some other magnets set the film's thinning and inner displacements and each slab's far face, which DFT holds as they are. r²SCAN+rVV10 in our DFT code (PAW, 480 eV, dipole correction) relaxed up to 6 Å on each side of the interface, and the same atoms of each slab alone, for up to three pairs of endings. The values are those of the pair with the highest work of separation less the cost of its two cuts, which is the potential's less what the bare slabs gain in DFT. Band edges are those of the unstrained bulk crystals in HSE06, plus any spin–orbit shift from r²SCAN in VASP, lined up by the atoms' potentials in each slab's middle, and followed to the interface along any field there.", "check_against_measurements": {"summary": "The barriers were compared with published measurements on 249 pairs, whatever face was measured and with a pair's two barriers related by its measured gap, and were 0.45 eV off for electrons and 0.53 for holes (root mean square), with the largest misses on wide gaps. Their differences between two substrates under one metal beat predicting none, though for electrons only narrowly without the gaps of over 5 eV, but those between two metals on one substrate didn't: they were 0.44 eV off against 0.38, though 70% of those measured at 0.2 eV or more had the right sign. The works were compared with those of 62 pairs, mostly from liquid drops on ceramics or glass and then raised by 28% (the median by which the solid metals' calculated surface energies exceed their liquids' measured surface tensions), and were 0.76 J/m² too high on average, most of all on nitrides, SiC and diamond, and their differences were worse than predicting none (1.04 against 0.54 J/m²). The dipole is unchecked. Where two metals' barriers were calculated to differ by 0.65 eV or more, the measured difference was typically a third of that, so a ranking of metals is the calculation's, and may not hold in real contacts. The 25 electron barriers that were calculated at 0.6 eV or less, with 1.5 eV or more for holes, were 0.5 eV too low on average. About a fifth of the library was added after this comparison: most of its magnets, ordered alloys and semimetals, every crystal of over 24 atoms, and those with Pr, Nd or a noble gas. Eleven electron barriers with those metals, seven of them Cr's, were then 0.77 eV off, or 0.43 without Cr on BN, which was 2.2 eV too low. Three more were stopped unfinished.", "properties": {"electron barrier": {"bar": "missed, with an error in a change of substrate of 0.63 eV, against a bar of 0.40 and 1.31 for predicting no change", "least_change_taken_as_resolved": "0.65 eV"}, "hole barrier": {"bar": "missed, with an error in a change of substrate of 0.80 eV, against a bar of 0.40 and 1.71 for predicting no change", "least_change_taken_as_resolved": "0.8 eV"}}, "failed": {"a barrier's change between two metals on one substrate": "an error of 0.44 eV, against a bar of 0.40 and 0.38 for predicting no change", "work of separation": "an error in a change of 1.04 J/m², against a bar of 0.45 and 0.54 for predicting no change"}}, "known_limit": "Against measurements of liquid metals on crystals with a gap, this method's works of separation did worse than predicting no change. They are those of ideal, clean faces, and can be many times the measured ones, above all on diamond, SiC and nitrides. Our DFT code often warns that a k-mesh, which is shifted off Γ, lacks the crystal's symmetry. For 107 bulk crystals with that warning, the HSE06 gaps were within 0.1 eV of VASP's. Its effect on the slabs is untested.", "warnings": ["Nothing tests how far the two crystals would react in time, or whether this interface could be grown. Other faces, endings or oxygen contents can give very different values."], "substrate": {"formula": "Ba2NF", "space_group": "R-3m", "lattice_lengths_A": [3.977, 3.977, 19.709], "face": "(10-14)", "cells_in_the_ending": 1, "outer_planes_before_relaxing": "Ba₂NF, Ba₂NF at 2.9 Å", "on_the_relaxed_bare_face": "each element's outermost atom lies at a depth of 0.0 Å for Ba, 0.2 Å for F and 0.4 Å for N", "hse06_gap_eV": 1.84, "r2scan_rvv10_gap_without_spin_orbit_coupling_eV": 1.1, "spin_orbit_coupling_included": true, "bare_ionisation_energy_eV": 2.83, "bare_electron_affinity_eV": 0.99}, "film": {"formula": "NiSi2", "space_group": "Fm-3m", "lattice_lengths_A": [5.375, 5.375, 5.375], "face": "(110)", "cells_in_the_ending": 1, "outer_planes_before_relaxing": "NiSi₂, NiSi₂ at 1.9 Å", "on_the_relaxed_bare_face": "each element's outermost atom lies at a depth of 0.0 Å for Si and 0.1 Å for Ni", "note": "The lattice lengths are the unstrained crystal's, and the bare levels the strained film's.", "bare_work_function_eV": 4.82}, "fit": "3 cells of NiSi₂(110) on 2 of Ba₂NF(10-14), with [1-10] along [1-210], in 63.7 Å² and 127 atoms; the film is strained by +4.6% and −0.6% in the plane and −0.9% along its normal", "values": {"electron_barrier_eV": 0.54, "hole_barrier_eV": 1.3, "work_of_separation_J_per_m2": 1.82, "shortest_distance_across_A": 1.72, "interface_dipole_eV": 3.29}, "standard_errors": {}, "definitions": {"electron_barrier_eV": "The substrate's conduction edge less the Fermi level.", "hole_barrier_eV": "The Fermi level less the substrate's valence edge.", "work_of_separation_J_per_m2": "The energy to part the interface into two relaxed slabs, with the film still strained.", "shortest_distance_across_A": "The shortest distance between an atom of the substrate and one of the film.", "interface_dipole_eV": "How far joining raises the film's levels against the substrate's, from where a common vacuum level puts them."}, "search": ["the learned potential PET-MAD, with D3's dispersion, relaxed 32 placings, and has a work of separation of 1.98 J/m² for this one", "Ba₂NF ends, before relaxing and in one cell of its face, in Ba₂NF, Ba₂NF at 2.9 Å", "NiSi₂ ends, before relaxing and in one cell of its face, in NiSi₂, NiSi₂ at 1.9 Å"], "other_endings": [], "bonding": "shortest distance across 1.72 Å (Si–N, the film's atom first); contacts within 1.17 times their covalent radii and 0.7 Å of both atoms' shortest: Si–N 3.1 per nm² at 1.72–1.74 Å, Ni–Ba 6.3 per nm² at 3.02–3.54 Å, Si–Ba 12.5 per nm² at 3.45–3.61 Å", "structure": {"cell_A": [[3.977, 0.0, 0.0], [0.0, 16.031, 0.0], [0.0, 0.0, 48.0]], "symbols": "Ba N F Ba Ba N F Ba Ba N F Ba Ba N F Ba Ba N F Ba Ba N F Ba Ba N F Ba Ba N F Ba Ba N F Ba Ba N F Ba Ba N F Ba Ba N F Ba Ba N F Ba Ba N F Ba Ba N F Ba Ba N F Ba Ni Si Si Ni Si Si Ni Si Si Ni Si Si Ni Si Si Ni Si Si Ni Si Si Ni Si Si Ni Si Si Ni Si Si Ni Si Si Ni Si Si Ni Si Si Ni Si Si Ni Si Si Ni Si Si Ni Si Si Ni Si Si Ni Si Si Ni Si Si Ni Si Si", "substrate_atoms": 64, "positions_from_the_learned_potential_A": [[0.0, 0.51, 6.92], [1.99, 2.2, 7.27], [2.0, 6.34, 7.11], [3.97, 4.15, 7.15], [1.98, 2.36, 9.81], [3.98, 4.27, 9.83], [0.01, 0.23, 9.72], [1.99, 6.12, 9.94], [0.0, 4.28, 12.64], [1.99, 6.17, 12.72], [1.99, 2.16, 12.72], [3.98, 0.04, 12.8], [1.99, 6.25, 15.46], [3.98, 0.12, 15.54], [3.98, 4.13, 15.54], [1.99, 2.01, 15.62], [0.0, 0.21, 18.28], [1.99, 2.1, 18.36], [1.99, 6.1, 18.36], [3.98, 3.98, 18.44], [1.99, 2.18, 21.1], [3.98, 4.07, 21.18], [3.98, 0.06, 21.18], [1.99, 5.96, 21.26], [0.0, 4.14, 23.81], [1.99, 6.08, 24.05], [2.0, 2.0, 24.13], [0.0, 7.88, 24.24], [1.99, 5.75, 26.76], [3.98, 0.01, 27.1], [3.97, 3.77, 26.43], [1.99, 1.95, 26.92], [0.0, 8.53, 6.92], [1.99, 10.22, 7.27], [2.0, 14.36, 7.11], [3.97, 12.16, 7.15], [1.98, 10.38, 9.81], [3.98, 12.29, 9.83], [0.01, 8.25, 9.72], [1.99, 14.14, 9.94], [0.0, 12.29, 12.64], [1.99, 14.18, 12.72], [1.99, 10.17, 12.72], [3.98, 8.05, 12.8], [1.99, 14.26, 15.46], [3.98, 8.14, 15.54], [3.98, 12.15, 15.54], [1.99, 10.03, 15.62], [0.0, 8.22, 18.28], [1.99, 10.11, 18.36], [1.99, 14.12, 18.36], [3.98, 12.0, 18.44], [1.99, 10.2, 21.1], [3.98, 12.08, 21.18], [3.98, 8.08, 21.18], [1.99, 13.97, 21.26], [3.97, 12.13, 23.95], [1.99, 14.08, 24.13], [2.0, 9.98, 24.31], [3.97, 15.82, 24.24], [1.98, 13.94, 27.06], [0.01, 7.77, 27.1], [0.01, 11.74, 26.56], [1.99, 9.86, 27.3], [1.99, 6.69, 40.97], [3.98, 5.3, 41.08], [3.97, 2.72, 41.08], [3.97, 4.01, 39.05], [1.98, 2.72, 39.2], [1.98, 5.31, 39.21], [1.98, 6.68, 37.29], [3.97, 5.4, 37.27], [3.97, 2.63, 37.27], [3.97, 4.01, 35.42], [1.98, 2.71, 35.42], [1.98, 5.31, 35.42], [1.98, 6.67, 33.54], [3.97, 5.38, 33.54], [3.97, 2.63, 33.57], [3.97, 3.96, 31.74], [1.99, 2.63, 31.61], [1.98, 5.31, 31.61], [2.0, 6.64, 29.79], [0.0, 5.22, 29.8], [0.0, 2.55, 29.83], [1.99, 1.34, 40.97], [3.98, 15.99, 41.08], [3.97, 13.41, 41.08], [3.97, 14.7, 39.05], [1.98, 13.41, 39.2], [1.98, 15.99, 39.21], [1.98, 1.34, 37.29], [3.97, 0.05, 37.27], [3.97, 13.31, 37.27], [3.97, 14.7, 35.42], [1.98, 13.39, 35.42], [1.98, 16.0, 35.42], [1.98, 1.36, 33.58], [3.97, 0.07, 33.55], [3.97, 13.29, 33.6], [3.97, 14.68, 31.84], [1.98, 13.47, 31.71], [1.98, 15.99, 31.67], [1.99, 1.23, 29.83], [3.97, 0.06, 28.83], [3.97, 13.45, 29.86], [1.99, 12.03, 40.97], [3.98, 10.65, 41.08], [3.97, 8.07, 41.08], [3.97, 9.36, 39.05], [1.98, 8.07, 39.2], [1.98, 10.65, 39.21], [1.98, 12.03, 37.29], [3.97, 10.74, 37.27], [3.97, 7.97, 37.27], [3.97, 9.35, 35.42], [1.98, 8.05, 35.42], [1.98, 10.66, 35.42], [1.98, 12.02, 33.56], [3.97, 10.73, 33.56], [3.97, 7.98, 33.48], [3.97, 9.42, 31.73], [1.98, 8.06, 31.56], [1.98, 10.65, 31.65], [1.99, 12.13, 29.94], [3.98, 10.88, 29.85], [0.0, 7.52, 28.78]], "relaxed_positions_A": [[0.0, 0.51, 6.92], [1.99, 2.2, 7.27], [2.0, 6.34, 7.11], [3.97, 4.15, 7.15], [1.98, 2.36, 9.81], [3.98, 4.27, 9.83], [0.01, 0.23, 9.72], [1.99, 6.12, 9.94], [0.0, 4.28, 12.64], [1.99, 6.17, 12.72], [1.99, 2.16, 12.72], [3.98, 0.04, 12.8], [1.99, 6.25, 15.46], [3.98, 0.12, 15.54], [3.98, 4.13, 15.54], [1.99, 2.01, 15.62], [0.0, 0.21, 18.28], [1.99, 2.1, 18.36], [1.99, 6.1, 18.36], [3.98, 3.98, 18.44], [1.99, 2.18, 21.1], [3.98, 4.07, 21.18], [3.98, 0.06, 21.18], [1.99, 5.96, 21.26], [0.0, 4.14, 23.8], [1.99, 6.09, 23.99], [1.99, 1.99, 24.05], [0.0, 7.9, 24.25], [1.99, 5.73, 26.78], [3.98, 0.07, 27.05], [3.98, 3.78, 26.36], [1.99, 1.98, 26.89], [0.0, 8.53, 6.92], [1.99, 10.22, 7.27], [2.0, 14.36, 7.11], [3.97, 12.16, 7.15], [1.98, 10.38, 9.81], [3.98, 12.29, 9.83], [0.01, 8.25, 9.72], [1.99, 14.14, 9.94], [0.0, 12.29, 12.64], [1.99, 14.18, 12.72], [1.99, 10.17, 12.72], [3.98, 8.05, 12.8], [1.99, 14.26, 15.46], [3.98, 8.14, 15.54], [3.98, 12.15, 15.54], [1.99, 10.03, 15.62], [0.0, 8.22, 18.28], [1.99, 10.11, 18.36], [1.99, 14.12, 18.36], [3.98, 12.0, 18.44], [1.99, 10.2, 21.1], [3.98, 12.08, 21.18], [3.98, 8.08, 21.18], [1.99, 13.97, 21.26], [3.97, 12.14, 23.97], [1.99, 14.08, 24.08], [1.99, 9.99, 24.29], [3.98, 15.85, 24.24], [1.99, 13.98, 27.09], [0.0, 7.76, 27.06], [0.0, 11.74, 26.55], [1.99, 9.83, 27.27], [1.99, 6.68, 41.01], [3.98, 5.3, 41.12], [3.98, 2.72, 41.12], [3.98, 4.01, 39.1], [1.99, 2.72, 39.25], [1.99, 5.3, 39.25], [1.99, 6.68, 37.33], [3.97, 5.39, 37.31], [3.97, 2.62, 37.32], [3.97, 4.0, 35.46], [1.98, 2.7, 35.46], [1.99, 5.31, 35.46], [1.98, 6.66, 33.6], [3.97, 5.36, 33.54], [3.97, 2.65, 33.56], [3.97, 3.96, 31.72], [1.99, 2.62, 31.61], [1.99, 5.33, 31.61], [1.99, 6.66, 29.8], [-0.0, 5.22, 29.75], [-0.0, 2.59, 29.77], [1.99, 1.34, 41.01], [3.98, 15.99, 41.12], [3.98, 13.41, 41.12], [3.98, 14.7, 39.1], [1.99, 13.4, 39.25], [1.99, 15.99, 39.25], [1.99, 1.34, 37.33], [3.97, 0.05, 37.31], [3.97, 13.31, 37.32], [3.97, 14.69, 35.46], [1.98, 13.39, 35.46], [1.99, 16.0, 35.46], [1.99, 1.37, 33.62], [3.97, 0.07, 33.57], [3.97, 13.29, 33.6], [3.97, 14.68, 31.86], [1.99, 13.48, 31.72], [1.99, 16.0, 31.67], [1.99, 1.22, 29.81], [3.97, 0.17, 28.79], [3.97, 13.43, 29.88], [1.99, 12.03, 41.01], [3.98, 10.64, 41.12], [3.98, 8.06, 41.12], [3.98, 9.35, 39.1], [1.99, 8.06, 39.25], [1.99, 10.64, 39.25], [1.99, 12.02, 37.33], [3.97, 10.74, 37.31], [3.97, 7.96, 37.32], [3.97, 9.35, 35.46], [1.98, 8.04, 35.46], [1.99, 10.65, 35.46], [1.98, 12.01, 33.61], [3.97, 10.72, 33.58], [3.97, 7.97, 33.51], [3.97, 9.4, 31.76], [1.99, 8.04, 31.58], [1.99, 10.62, 31.67], [1.99, 12.11, 29.98], [3.98, 10.9, 29.88], [0.0, 7.47, 28.75]], "largest_force_eV_per_A": 0.018}, "run_times": ["structure search with the learned potential PET-MAD and D3 (127 atoms): 193 s on 16 vCPUs (AMD EPYC).", "r²SCAN+rVV10 potentials and edges of a bulk crystal in our DFT code (4 atoms): 5 s on 16 vCPUs (AMD EPYC).", "HSE06 band edges of a bulk crystal in our DFT code (4 atoms): 5 s on 16 vCPUs (AMD EPYC).", "r²SCAN+rVV10 relaxation of a slab in our DFT code, 3 runs (63 to 127 atoms): 63 to 526 s each on 16 vCPUs (AMD EPYC, Intel Xeon).", "r²SCAN+rVV10 single point of a slab in our DFT code, 3 runs (63 to 127 atoms): 35 to 221 s each on 16 vCPUs (AMD EPYC, Intel Xeon)."]}